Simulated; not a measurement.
{"series": "Adsorption of CO on monoclinic HfO₂(-111), beyond DFT", "what_changes": "how the surface is ended", "about": "These values are gathered from the members' own records, and the series may have further members that aren't given here. A pair of members is compared in the methods that have both. The methods disagree on it if two put it in opposite orders, each by more than any stated margin, and it's otherwise too close to tell if one is within that margin. Signs are counted likewise. A percentage is null where the mean size is within the margin. Agreement between methods doesn't show that they're right.", "quantities": [{"quantity": "adsorption energy, in eV", "methods_and_checks": ["Plane-wave PAW DFT, with one adsorbate in a periodic slab's cell. A learned potential proposed the poses, r²SCAN+rVV10 relaxed the best, and the other functionals took its lowest structure, which they relaxed again on metals and left as it was elsewhere, so another form may be lower in them. Each value is for the lowest structure found in which the adsorbate stays whole, counted from the clean slab and the free adsorbate, and is negative for binding. A member that reacted in every start, or in effect in its lowest structure, is missing. Reactions weren't searched for and no barrier was calculated, so a member with no remark on a lower product may be only metastable too. Members can also differ in their cell, as each one's coverage shows, and unlike surfaces in their slab's thickness and in how fully they're ended. The methods beyond DFT are single points on r²SCAN+rVV10's structures. The RPA takes the whole slab and PBEsol's orbitals, and rSE adds renormalised single excitations. A CCSD(T)-corrected value is RPA+rSE's on the slab, or failing that r²SCAN+rVV10's, plus CCSD(T)'s difference from it on a capped cluster."], "members": [{"member": "bare monoclinic HfO₂(-111)", "note": "0.8 per nm²; C bonded to the surface's Hf at 2.50 Å; in RPA+rSE its class is unchecked against measurements", "RPA+rSE": -0.61, "RPA": -0.41, "r²SCAN+rVV10": -0.62, "rev-vdW-DF2": -0.54, "RPBE-D3": -0.43, "HSE06-D3": -0.58, "ωB97M-V": -0.54}, {"member": "fluorinated monoclinic HfO₂(-111), with 18.3 F per nm²", "note": "0.8 per nm²; C bonded to the surface's Hf at 2.65 Å; counted from a metastable form of the clean slab; in r²SCAN+rVV10 its class is unchecked against measurements; in RPA+rSE its class is unchecked against measurements", "RPA+rSE": -0.38, "RPA": -0.25, "r²SCAN+rVV10": -0.4, "rev-vdW-DF2": -0.28, "RPBE-D3": -0.08, "HSE06-D3": -0.37, "ωB97M-V": -0.37}, {"member": "hydroxylated monoclinic HfO₂(-111), with 2.3 terminal OH and 2.3 bridging OH per nm²", "note": "0.8 per nm²; C bonded to the surface's Hf at 2.54 Å; in r²SCAN+rVV10 its class is unchecked against measurements; in RPA+rSE its class is unchecked against measurements", "RPA+rSE": -0.61, "RPA": -0.44, "r²SCAN+rVV10": -0.63, "rev-vdW-DF2": -0.54, "RPBE-D3": -0.44, "HSE06-D3": -0.59, "ωB97M-V": -0.58}], "agreement": {"margin": 0.05, "all methods": {"on_each_member's_sign": {"agree": 3, "disagree": 0}, "on_each_pair's_order": {"agree": 2, "disagree": 0, "too_close_to_tell": 1}}, "RPA against RPA+rSE": {"on_each_member's_sign": {"agree": 3, "disagree": 0}, "on_each_pair's_order": {"agree": 2, "disagree": 0, "too_close_to_tell": 1}, "mean_difference": 0.167, "mean_absolute_difference_as_percent_of_the_mean_size": 31.2, "mean_absolute_difference_in_changes_between_members_as_percent_of_their_mean_size": 30.4}, "r²SCAN+rVV10 against RPA+rSE": {"on_each_member's_sign": {"agree": 3, "disagree": 0}, "on_each_pair's_order": {"agree": 2, "disagree": 0, "too_close_to_tell": 1}, "mean_difference": -0.0167, "mean_absolute_difference_as_percent_of_the_mean_size": 3.1, "mean_absolute_difference_in_changes_between_members_as_percent_of_their_mean_size": 4.3}, "rev-vdW-DF2 against RPA+rSE": {"on_each_member's_sign": {"agree": 3, "disagree": 0}, "on_each_pair's_order": {"agree": 2, "disagree": 0, "too_close_to_tell": 1}, "mean_difference": 0.08, "mean_absolute_difference_as_percent_of_the_mean_size": 15.0, "mean_absolute_difference_in_changes_between_members_as_percent_of_their_mean_size": 13.0}, "RPBE-D3 against RPA+rSE": {"on_each_member's_sign": {"agree": 3, "disagree": 0}, "on_each_pair's_order": {"agree": 2, "disagree": 0, "too_close_to_tell": 1}, "mean_difference": 0.217, "mean_absolute_difference_as_percent_of_the_mean_size": 40.6, "mean_absolute_difference_in_changes_between_members_as_percent_of_their_mean_size": 56.5}, "HSE06-D3 against RPA+rSE": {"on_each_member's_sign": {"agree": 3, "disagree": 0}, "on_each_pair's_order": {"agree": 2, "disagree": 0, "too_close_to_tell": 1}, "mean_difference": 0.02, "mean_absolute_difference_as_percent_of_the_mean_size": 3.8, "mean_absolute_difference_in_changes_between_members_as_percent_of_their_mean_size": 8.7}, "ωB97M-V against RPA+rSE": {"on_each_member's_sign": {"agree": 3, "disagree": 0}, "on_each_pair's_order": {"agree": 2, "disagree": 0, "too_close_to_tell": 1}, "mean_difference": 0.0367, "mean_absolute_difference_as_percent_of_the_mean_size": 6.9, "mean_absolute_difference_in_changes_between_members_as_percent_of_their_mean_size": 26.1}}}]}